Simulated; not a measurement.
{"formula": "Mg3Au4In4", "space_group": "Immm", "property": "orbital make-up of the electronic states", "method": {"name": "r²SCAN, with Löwdin's projections of the states", "program": "our DFT code", "known_error": "In our tests on 61 crystals, our DFT code and VASP agreed within 0.05 eV on a centre and 1 point on a share nine times in ten, but another choice of orbitals often changes a share by 10 to 60% of itself, and typically moves a centre by 0.1 eV, or by 0.3 for an early metal's d and 0.7 for a metal's p."}, "notes": ["Our DFT code projects the states on free atoms' orbitals, made orthogonal by Löwdin's method, and our own script averages over energy, so counts and shares are approximate.", "A shell's centre is the mean energy of the middle 80% of its filled states, over all its element's atoms, and its marks are the means around their 10% and 90% points. Its count includes its share of the bonds, so a formally empty shell has one too.", "Energies are from the Fermi level, and states are counted down to −12 eV, or −17 for In 5s and In 5p. A shell may have gaps between its marks, so its centre is a mean and needn't be a level. Weight in a distant band can pull a mark far out, and the centre too.", "Densities of states are of both spins, and are converged to about 5%, except beside narrow peaks and in dips. Those at the Fermi level are averaged over about 0.1 eV, so beside a steep edge they take in its tail.", "The rest of the states lies in shells that aren't named, such as most elements' outer s, or in no orbital, as between the atoms. Most metals' empty p shells aren't projected on, so their neighbours' counts and shares take in part of that weight.", "These states are calculated without spin–orbit coupling, which would split Au 5d and In 5p."], "caution": "The crystal's structure or ground state is in some doubt; see the notes after the results.", "values": {"filled_shells": {"Au 5d": {"electrons_per_atom": 9.7, "centre_eV": -5.2, "lower_mark_eV": -6.1, "upper_mark_eV": -4.1}, "In 5s": {"electrons_per_atom": 1.4, "centre_eV": -5.56, "lower_mark_eV": -8.9, "upper_mark_eV": -1.3}, "In 5p": {"electrons_per_atom": 2.4, "centre_eV": -3.64, "lower_mark_eV": -7.6, "upper_mark_eV": -0.6}}, "states_at_the_fermi_level_per_eV_per_atom": 0.34, "mean_states_per_eV_per_atom_in_ranges_from_the_fermi_level": {"−1.5 to 0 eV": 0.32, "−0.3 to 0 eV": 0.31, "0 to 0.3 eV": 0.33, "0 to 1.5 eV": 0.31}, "shares_at_the_fermi_level_percent": {"In 5p": 44, "In 5s": 12, "Au 5d": 7, "the rest": 37}, "states_at_the_fermi_level_per_eV_per_atom_of_its_element": {"Au 5d": 0.065, "In 5s": 0.11, "In 5p": 0.42}}, "structure": {"cell": {"a": 3.329, "b": 8.222, "c": 16.625}, "sites": [["Mg", "2a", 0, 0, 0], ["Mg", "4j", 0.5, 0, 0.4066], ["Au", "4h", 0, 0.2186, 0.5], ["Au", "4i", 0, 0, 0.2656], ["In", "8l", 0, 0.308, 0.3387]], "relaxed_in": "r²SCAN", "starting_structure": "a guess, made by putting other elements into a known structure and scaling its cell"}, "ground_state": {"method": "r²SCAN", "program": "our DFT code", "energy_above_hull_meV_per_atom": 87, "magnetic_order": "none"}, "notes_on_the_results": {"notes": ["Within 1.5 eV of the Fermi level the density of states, per eV and atom and averaged over about 0.1 eV, is highest (0.36) at +0.45 eV. Within 1.5 eV of the Fermi level it is lowest (0.27) at +0.80 eV.", "The remaining notes are on the crystal's structure and ground state.", "The crystal's relaxation moved far from the starting structure."]}, "run_times": {"this_property": ["Our DFT code, r²SCAN single point with density of states (11 atoms, 11×11×11 k-mesh, 20×20×20 k-mesh for the density of states): 1.9 min on 16 vCPUs (AMD EPYC)."]}}